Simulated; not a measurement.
{"material": "R-3m YOF(0001) on R-3m Bi₂Te₃(0001)", "family": "junctions of semiconductors and insulators", "design": {"substrate": "Bi2Te3", "film": "YOF", "fit": 1}, "method": "One abrupt interface between two stoichiometric slabs in vacuum, at 0 K, with the film strained to the substrate. Indices are on the axes of each space group's standard setting. Each crystal was relaxed beforehand in r²SCAN+rVV10 in VASP. The learned potential PET-MAD ranked its faces and endings, and with D3 chose the arrangement, and but for magnetic metals and some other magnets set the film's thinning and inner displacements and each slab's far face, which DFT holds as they are. r²SCAN+rVV10 in our DFT code (PAW, 480 eV, dipole correction) relaxed up to 6 Å on each side of the interface, and the same atoms of each slab alone, for up to three pairs of endings. The values are those of the pair with the highest work of separation less the cost of its two cuts, which is the potential's less what the bare slabs gain in DFT. Band edges are those of the unstrained bulk crystals in HSE06, plus any spin–orbit shift, lined up by the atoms' potentials in each slab's middle, and followed to the interface along any field there. The spin–orbit shifts of Bi₂Te₃ are HSE06's own, on that build. They're how far the whole zone's edges move, against the mean potential, when the coupling is turned on. The spin–orbit shifts of YOF are from r²SCAN in VASP.", "check_against_measurements": {"summary": "The valence offsets were compared with published measurements on 103 pairs, whatever face was measured, and the conduction offsets on 40, many of them derived from measured gaps. They were 0.91 and 0.93 eV off (root mean square). Half of the valence offsets were within 0.38 eV, but 19 missed by over 1 eV, and the worst by 3.9 eV. Sorted afterwards, those with a face that is said to be made neutral by a partly filled plane, or with a warning of a field, did no better than predicting no change, and those with a gap of over 6 eV were about 1.2 eV off. The work and the dipole are unchecked. About a fifth of the library was added after this comparison: most of its magnets, ordered alloys and semimetals, every crystal of over 24 atoms, and those with Pr, Nd or a noble gas.", "properties": {"valence offset": {"bar": "missed, with a mean error in a change of 0.92 eV, against a bar of 0.35 and 1.76 for predicting no change", "least_change_taken_as_resolved": "0.95 eV"}, "conduction offset": {"bar": "missed, with a mean error in a change of 0.70 eV, against a bar of 0.35 and 1.42 for predicting no change", "least_change_taken_as_resolved": "0.95 eV"}}}, "known_limit": "Our DFT code often warns that a k-mesh, which is shifted off Γ, lacks the crystal's symmetry. For 107 bulk crystals with that warning, the HSE06 gaps were within 0.1 eV of VASP's. Its effect on the slabs is untested.", "warnings": ["Nothing tests how far the two crystals would react in time, or whether this interface could be grown. Other faces, endings or oxygen contents can give very different values."], "caution": "Some of these results are doubtful; see the notes after them.", "substrate": {"formula": "Bi2Te3", "space_group": "R-3m", "lattice_lengths_A": [4.393, 4.393, 31.582], "face": "(0001)", "cells_in_the_ending": 1, "outer_planes_before_relaxing": "Te, Bi at 1.7 Å", "on_the_relaxed_bare_face": "each element's outermost atom lies at a depth of 0.0 Å for Te and 1.7 Å for Bi", "hse06_gap_eV": 0.08, "r2scan_rvv10_gap_without_spin_orbit_coupling_eV": 0.72, "spin_orbit_coupling_included": true, "bare_ionisation_energy_eV": 5.3, "bare_electron_affinity_eV": 5.21}, "film": {"formula": "YOF", "space_group": "R-3m", "lattice_lengths_A": [3.786, 3.786, 18.832], "face": "(0001)", "cells_in_the_ending": 1, "outer_planes_before_relaxing": "F, Y at 1.0 Å, O at 1.6 Å", "on_the_relaxed_bare_face": "each element's outermost atom lies at a depth of 0.0 Å for F, 1.1 Å for Y and 1.6 Å for O", "note": "The lattice lengths are the unstrained crystal's, and the bare levels the strained film's.", "hse06_gap_eV": 6.66, "r2scan_rvv10_gap_without_spin_orbit_coupling_eV": 5.47, "spin_orbit_coupling_included": true, "bare_ionisation_energy_eV": 7.51, "bare_electron_affinity_eV": 0.85}, "fit": "4 cells of YOF(0001) on 3 of Bi₂Te₃(0001), with [11-20] along [10-10], in 50.1 Å² and 117 atoms; the film is strained by +0.5% and +0.5% in the plane and −0.4% along its normal", "values": {"valence_offset_eV": -2.27, "conduction_offset_eV": 4.3, "work_of_separation_J_per_m2": 0.23, "shortest_distance_across_A": 3.16, "interface_dipole_eV": -0.06, "alignment": "straddling (type I), with the lower conduction edge in Bi₂Te₃ and the higher valence edge in Bi₂Te₃"}, "standard_errors": {}, "definitions": {"valence_offset_eV": "The film's valence edge less the substrate's.", "conduction_offset_eV": "The film's conduction edge less the substrate's.", "work_of_separation_J_per_m2": "The energy to part the interface into two relaxed slabs, with the film still strained.", "shortest_distance_across_A": "The shortest distance between an atom of the substrate and one of the film.", "interface_dipole_eV": "How far joining raises the film's levels against the substrate's, from where a common vacuum level puts them."}, "search": ["the learned potential PET-MAD, with D3's dispersion, relaxed 32 placings, and has a work of separation of 0.26 J/m² for this one", "Bi₂Te₃ ends, before relaxing and in one cell of its face, in Te, Bi at 1.7 Å", "YOF ends, before relaxing and in one cell of its face, in F, Y at 1.0 Å, O at 1.6 Å"], "other_endings": [], "bonding": "shortest distance across 3.16 Å (F–Te, the film's atom first); contacts within 1.17 times their covalent radii and 0.7 Å of both atoms' shortest: none", "structure": {"cell_A": [[0.0, 7.609, 0.0], [-6.59, -3.805, 0.0], [0.0, 0.0, 64.0]], "symbols": "Te Bi Te Bi Te Te Bi Te Bi Te Te Bi Te Bi Te Te Bi Te Bi Te Te Bi Te Bi Te Te Bi Te Bi Te Te Bi Te Bi Te Te Bi Te Bi Te Te Bi Te Bi Te F Y O O Y F F Y O O Y F F Y O O Y F F Y O O Y F F Y O O Y F F Y O O Y F F Y O O Y F F Y O O Y F F Y O O Y F F Y O O Y F F Y O O Y F F Y O O Y F", "substrate_atoms": 45, "positions_from_the_learned_potential_A": [[-4.39, 0.0, 7.55], [-2.19, 1.27, 9.26], [-4.39, 2.54, 11.32], [-4.39, 0.0, 13.36], [-2.2, 1.27, 15.08], [-4.39, 2.54, 18.09], [-2.2, 3.8, 19.81], [-2.2, 1.27, 21.85], [-4.39, 2.54, 23.89], [-2.2, 3.8, 25.61], [-2.2, 1.27, 28.62], [-4.39, 2.54, 30.34], [-4.37, -0.01, 32.37], [-2.2, 1.28, 34.44], [-4.43, 2.53, 36.14], [-6.58, -3.8, 7.55], [-4.39, -2.53, 9.26], [-6.59, -1.26, 11.32], [-6.59, -3.8, 13.36], [-4.39, -2.54, 15.08], [-6.59, -1.27, 18.09], [-4.39, -0.0, 19.81], [-4.39, -2.54, 21.85], [-6.59, -1.27, 23.89], [-4.39, -0.0, 25.61], [-4.39, -2.54, 28.62], [-0.0, 2.54, 30.34], [-0.01, 0.02, 32.37], [-4.4, 5.07, 34.43], [-6.59, -1.22, 36.12], [-2.19, 3.81, 7.55], [-6.58, 1.27, 9.26], [-2.19, -1.26, 11.32], [-2.2, 3.8, 13.36], [-0.0, 5.07, 15.08], [-2.2, -1.27, 18.09], [-0.0, -0.0, 19.81], [-0.0, 5.07, 21.85], [-2.2, -1.27, 23.89], [-0.0, -0.0, 25.61], [-6.59, 1.27, 28.62], [-2.2, -1.27, 30.34], [-2.21, 3.79, 32.37], [-0.0, 5.07, 34.41], [-2.16, 6.31, 36.11], [-1.98, 5.26, 56.45], [-3.08, -0.45, 55.4], [-4.18, -2.35, 54.83], [-3.08, -0.45, 53.15], [-4.18, 1.45, 52.59], [-1.98, 5.26, 51.54], [-0.88, -0.45, 50.18], [-1.98, 5.26, 49.14], [-3.08, -0.45, 48.6], [-1.98, 5.26, 46.88], [-3.08, -0.45, 46.33], [-4.18, -2.35, 45.29], [-3.08, -0.45, 43.9], [-4.18, 1.46, 42.87], [-1.98, 5.25, 42.31], [-0.89, -0.46, 40.62], [-1.98, 5.25, 40.06], [-3.11, -0.41, 39.01], [-1.98, 1.46, 56.45], [-3.08, 3.35, 55.4], [-4.18, 1.45, 54.83], [-3.08, 3.35, 53.15], [-4.18, -2.35, 52.59], [-1.98, 1.45, 51.54], [-0.88, 3.35, 50.18], [-1.98, 1.45, 49.14], [-3.08, 3.36, 48.6], [-1.98, 1.45, 46.88], [-3.08, 3.35, 46.33], [-4.18, 1.45, 45.29], [-3.08, 3.35, 43.9], [-4.18, -2.35, 42.87], [-1.98, 1.45, 42.3], [-0.88, 3.35, 40.62], [-1.98, 1.45, 40.07], [-3.04, 3.35, 39.0], [-5.27, 3.36, 56.45], [-6.37, -2.35, 55.4], [-0.88, -0.45, 54.83], [-6.37, -2.35, 53.15], [-0.88, 3.36, 52.59], [-5.28, 3.36, 51.54], [-4.18, -2.35, 50.18], [-5.28, 3.35, 49.14], [-6.37, -2.35, 48.6], [-5.28, 3.35, 46.88], [-6.37, -2.35, 46.33], [-0.88, -0.45, 45.29], [-6.38, -2.35, 43.9], [-0.88, 3.35, 42.87], [-5.28, 3.36, 42.3], [-4.17, -2.36, 40.61], [-5.28, 3.35, 40.06], [-6.37, -2.39, 39.03], [-5.27, -0.45, 56.45], [-6.37, 1.45, 55.4], [-0.88, 3.35, 54.83], [-6.37, 1.45, 53.15], [-0.88, -0.45, 52.59], [-5.28, -0.45, 51.54], [-4.18, 1.45, 50.18], [-5.28, -0.45, 49.14], [-6.37, 1.45, 48.6], [-5.28, -0.45, 46.88], [-6.37, 1.45, 46.33], [-0.88, 3.36, 45.29], [-6.37, 1.45, 43.9], [-0.89, -0.45, 42.87], [-5.27, -0.45, 42.3], [-4.18, 1.46, 40.62], [-5.28, -0.45, 40.07], [-6.38, 1.44, 38.99]], "relaxed_positions_A": [[-4.39, 0.0, 7.55], [-2.19, 1.27, 9.26], [-4.39, 2.54, 11.32], [-4.39, 0.0, 13.36], [-2.2, 1.27, 15.08], [-4.39, 2.54, 18.09], [-2.2, 3.8, 19.81], [-2.2, 1.27, 21.85], [-4.39, 2.54, 23.89], [-2.2, 3.8, 25.61], [-2.2, 1.27, 28.62], [-4.39, 2.54, 30.34], [-4.37, -0.01, 32.37], [-2.2, 1.27, 34.42], [-4.42, 2.52, 36.13], [-6.58, -3.8, 7.55], [-4.39, -2.53, 9.26], [-6.59, -1.26, 11.32], [-6.59, -3.8, 13.36], [-4.39, -2.54, 15.08], [-6.59, -1.27, 18.09], [-4.39, 0.0, 19.81], [-4.39, -2.54, 21.85], [-6.59, -1.27, 23.89], [-4.39, 0.0, 25.61], [-4.39, -2.54, 28.62], [0.0, 2.54, 30.34], [-0.0, 0.02, 32.37], [-4.39, 5.07, 34.43], [-6.59, -1.22, 36.11], [-2.19, 3.81, 7.55], [-6.58, 1.27, 9.26], [-2.19, -1.26, 11.32], [-2.2, 3.8, 13.36], [0.0, 5.07, 15.08], [-2.2, -1.27, 18.09], [0.0, 0.0, 19.81], [0.0, 5.07, 21.85], [-2.2, -1.27, 23.89], [0.0, 0.0, 25.61], [-6.59, 1.27, 28.62], [-2.2, -1.27, 30.34], [-2.21, 3.79, 32.38], [0.0, 5.08, 34.4], [-2.16, 6.31, 36.12], [-1.98, 5.26, 56.42], [-3.08, -0.46, 55.37], [-4.18, -2.36, 54.81], [-3.08, -0.45, 53.12], [-4.18, 1.45, 52.57], [-1.98, 5.25, 51.52], [-0.88, -0.45, 50.16], [-1.98, 5.25, 49.12], [-3.08, -0.45, 48.57], [-1.98, 5.25, 46.85], [-3.08, -0.45, 46.31], [-4.18, -2.36, 45.27], [-3.08, -0.45, 43.9], [-4.18, 1.45, 42.87], [-1.98, 5.25, 42.31], [-0.89, -0.46, 40.63], [-1.98, 5.25, 40.06], [-3.11, -0.42, 39.04], [-1.98, 1.45, 56.42], [-3.08, 3.35, 55.37], [-4.18, 1.45, 54.81], [-3.08, 3.35, 53.12], [-4.18, -2.36, 52.57], [-1.98, 1.45, 51.52], [-0.88, 3.35, 50.16], [-1.98, 1.45, 49.12], [-3.08, 3.35, 48.57], [-1.98, 1.45, 46.85], [-3.08, 3.35, 46.31], [-4.18, 1.45, 45.27], [-3.08, 3.35, 43.9], [-4.18, -2.36, 42.86], [-1.98, 1.45, 42.31], [-0.88, 3.35, 40.63], [-1.98, 1.45, 40.08], [-3.05, 3.36, 39.02], [-5.28, 3.35, 56.42], [-6.37, -2.36, 55.37], [-0.88, -0.45, 54.81], [-6.37, -2.36, 53.12], [-0.88, 3.35, 52.57], [-5.28, 3.35, 51.52], [-4.18, -2.36, 50.16], [-5.28, 3.35, 49.12], [-6.37, -2.36, 48.57], [-5.28, 3.35, 46.85], [-6.37, -2.36, 46.31], [-0.88, -0.45, 45.27], [-6.38, -2.36, 43.9], [-0.88, 3.35, 42.87], [-5.28, 3.35, 42.31], [-4.17, -2.36, 40.62], [-5.28, 3.35, 40.07], [-6.38, -2.39, 39.05], [-5.28, -0.45, 56.42], [-6.37, 1.45, 55.37], [-0.88, 3.35, 54.81], [-6.37, 1.45, 53.12], [-0.88, -0.45, 52.57], [-5.28, -0.45, 51.52], [-4.18, 1.45, 50.16], [-5.28, -0.45, 49.12], [-6.37, 1.45, 48.57], [-5.28, -0.45, 46.85], [-6.37, 1.45, 46.31], [-0.88, 3.35, 45.27], [-6.37, 1.45, 43.9], [-0.89, -0.46, 42.87], [-5.27, -0.45, 42.31], [-4.18, 1.46, 40.63], [-5.28, -0.45, 40.07], [-6.38, 1.44, 39.01]], "largest_force_eV_per_A": 0.052}, "notes_on_the_results": {"warnings": ["Spin–orbit coupling may close or invert Bi₂Te₃'s gap, so its edges may be out by a few tenths of an eV.", "The comparison with measurements had no search of the whole zone, and took every spin–orbit shift from r²SCAN, so it doesn't test how the edges of Bi₂Te₃ are found here."]}, "run_times": ["structure search with the learned potential PET-MAD and D3 (117 atoms): 249 s on 16 vCPUs (AMD EPYC).", "r²SCAN+rVV10 potentials and edges of a bulk crystal in our DFT code, 2 runs (5 to 6 atoms): 7 to 11 s each on 16 vCPUs (AMD EPYC).", "HSE06 band edges of a bulk crystal in our DFT code, 2 runs (5 to 6 atoms): 9 to 10 s each on 16 vCPUs (AMD EPYC).", "r²SCAN+rVV10 relaxation of a slab in our DFT code, 3 runs (45 to 117 atoms): 37 to 661 s each on 16 vCPUs (AMD EPYC, Intel Xeon).", "r²SCAN+rVV10 single point of a slab in our DFT code, 3 runs (45 to 117 atoms): 23 to 244 s each on 16 vCPUs (AMD EPYC, Intel Xeon).", "HSE06 band edges of Bi₂Te₃, at listed points and over the zone, in our DFT code (5 atoms): 14 s on 16 vCPUs (AMD EPYC).", "HSE06 band edges of Bi₂Te₃ over the zone, without and with spin–orbit coupling, each started from r²SCAN, in our DFT code (5 atoms): 174 s on 16 vCPUs (Intel Xeon).", "HSE06 band edges of YOF, at listed points and over the zone, in our DFT code (6 atoms): 13 s on 16 vCPUs (AMD EPYC)."]}